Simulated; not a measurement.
{"property": "nucleation of a metal on a surface: a small cluster, flat against heaped", "metal": "Pd", "atoms": 6, "substrate": "bare TiC(100)", "series": ["Pd clusters on bare TiC(100), by the number of atoms", "Clusters of 6 atoms on bare TiC(100), by the metal", "Clusters of 6 Pd atoms, by the substrate"], "slab": "The slab was cut from the bulk crystal, with 4 atomic layers. The lowest 2 are held at the bulk's places. Its cell has 104 atoms. ", "method": "Plane-wave PAW DFT, with a dipole correction, a 3×3 k-mesh and 0.15 eV of Gaussian smearing, from which the energies are extrapolated to none. r²SCAN+rVV10 (cutoff 450 eV) chose the structures. RPBE (420 eV) and PBEsol (420 eV) relaxed those again wherever they give a value, with no wider search. All are on r²SCAN+rVV10's lattice. In the DFT code each final energy had a search for lower electronic states with collinear spins, which doesn't try every magnetic order. There is no spin–orbit, zero-point or thermal term, and no vibrations were calculated. The free atom is in each method's lowest state, which needn't be the real atom's.", "search": "The learned potentials PET-MAD-S v1.6.0 and PET-OMat-S v1.0.0 (with D3) and a third one relaxed 490 random, grown and altered starts, and any that split or came within 4.3 Å of its periodic image was dropped. r²SCAN+rVV10 at 450 eV on a 2×2 k-mesh shifted off Γ began to relax 19 of their low structures, and went on with 4, of which 2 had the full settings. A potential also chose some of the relaxations' steps, but every structure here ends on DFT's own forces (at most 0.06 eV/Å, or 0.08 in the other relaxed methods).", "definitions": "A cluster is heaped if an atom sits on top of others, or stands over 1.2 Å above one and clearly further from the slab, so an upright one counts. Any other is called flat, and can be tilted, puckered or even three-dimensional. Either may be a saddle. One under which a bond of the slab has parted counts apart, as reacted. Reactions, alloying and defects weren't searched for. But for their difference, the energies are of the lower of flat and heaped, and a positive binding is a gain.", "known_errors": "This method missed our own marks against measurements. In r²SCAN+rVV10, dimers' binding on metals had a median error of 47% (0.09 eV; always guessing the measured median gives 34%), too strong in 6 of 14, with the right sign in 10 of 11 changes over 0.1 eV. Lone atoms' binding, nearly all on metals, had a median error of 26% (0.53 eV; always guessing the measured median gives 15%), too strong in 21 of 26, with the right sign in 48 of 62 changes over 0.1 eV. Whether the flat cluster of six is the lower gave the observed wetting in 50 of 59 pairs, and wrongly said 'wets' in 9 and 'does not wet' in 0, while guessing that metals alone are wetted gets 50. No nitride, silica or passivated face was among these. A search of twice the effort from another seed, on 25 random pairs of this sort, ended over 0.1 eV lower for 8 of 129 structures and as much higher for 1 (by at most 1.2 eV, or 11% of that one's binding against free atoms). It found 6 forms that the first hadn't, and missed 3. With a denser mesh (and a metal one layer thicker) or a wider sheet, the binding per atom of 12 clusters of four against free atoms moved by at most 0.09 eV (2%). Heaped less flat moved by at most 0.11 eV (10% of its mean size), but for one case whose new search missed the lowest heap, by 2.0 eV.", "doubts": ["Bulk Pd is magnetic in r²SCAN+rVV10 and RPBE, which the real metal isn't."], "energies_eV": {"heaped less flat, for the whole cluster (positive if flat is lower)": {"r²SCAN+rVV10": 0.37, "RPBE": 0.21, "PBEsol": 0.3}, "binding per atom, against lone adatoms": {"r²SCAN+rVV10": 0.47, "RPBE": 0.32, "PBEsol": 0.5}, "binding of the last atom, against a lone adatom": {"r²SCAN+rVV10": 0.73, "RPBE": 0.51, "PBEsol": 0.78}, "energy per atom over the bulk metal": {"r²SCAN+rVV10": 0.44, "RPBE": 0.22, "PBEsol": 0.36}, "binding per atom, against free atoms": {"r²SCAN+rVV10": 4.0, "RPBE": 2.87, "PBEsol": 4.09}, "binding against two clusters, of 4 and 2 atoms": {"r²SCAN+rVV10": 0.81, "RPBE": 0.52, "PBEsol": 0.84}, "binding against two clusters, of 3 and 3 atoms": {"r²SCAN+rVV10": 0.98, "RPBE": 0.6, "PBEsol": 1.04}}, "agreement_on_the_sign": {"heaped less flat, for the whole cluster (positive if flat is lower)": "all 3 methods agree", "binding per atom, against lone adatoms": "all 3 methods agree"}, "structures_in_r²SCAN+rVV10": {"surface_cell_ang": [[11.02, 0.0], [0.0, 11.02]], "flat": {"shape": "planar", "raised_atoms": 0, "distances_between_neighbours_ang": [2.78, 2.78, 2.78, 2.78, 2.8, 2.8, 2.81], "each_atom's_nearest_in_the_slab_ang": ["C 1.98", "C 1.98", "C 1.98", "C 1.99", "C 1.99", "C 1.98"], "heights_over_the_clean_slab's_highest_atom_but_H_ang": [1.93, 1.93, 1.91, 1.91, 1.91, 1.91], "largest_move_of_a_slab_atom_but_H_ang": 0.06, "bader_charge_e": -1.09, "atoms'_Hirshfeld_moments_muB": [0.0, 0.0, 0.0, 0.0, 0.0, 0.0], "moment_of_the_cell_muB": 0.0, "work_function_eV": 3.77, "binding_within_the_cluster_lifted_off_and_frozen_eV": 8.74, "binding_of_that_frozen_cluster_to_the_slab_eV": 15.24, "distance_to_its_periodic_image_ang": 4.8, "atoms_from_its_middle_ang": ["Pd 0.80 1.16 0.01", "Pd -0.80 -1.16 0.01", "Pd -3.12 0.37 -0.01", "Pd -1.53 2.68 0.00", "Pd 1.53 -2.68 0.00", "Pd 3.12 -0.37 -0.01"], "nearest_slab_atoms_ang": ["C 3.41 -0.42 -1.97", "C -3.42 0.42 -1.97", "C 0.86 1.29 -1.97", "C -0.86 -1.29 -1.97", "C 1.71 -2.99 -1.96", "C -1.71 2.99 -1.96", "Ti -1.28 0.85 -2.02", "Ti 1.28 -0.85 -2.02", "Ti 0.45 3.44 -2.02", "Ti -0.45 -3.44 -2.02", "Ti -3.00 -1.75 -2.02", "Ti 3.00 1.75 -2.02", "Ti 3.86 -2.58 -2.01", "Ti -3.86 2.58 -2.01", "Ti 5.51 0.00 -2.01", "Ti 2.13 -5.10 -2.02", "Ti -2.13 5.10 -2.02"]}, "heaped": {"shape": "three-dimensional", "raised_atoms": 1, "distances_between_neighbours_ang": [2.64, 2.65, 2.66, 2.68, 2.71, 2.74, 2.74, 2.74, 2.77], "each_atom's_nearest_in_the_slab_ang": ["C 1.99", "Ti 3.80", "C 2.00", "C 1.99", "C 1.98", "C 1.99"], "heights_over_the_clean_slab's_highest_atom_but_H_ang": [1.91, 3.73, 1.9, 1.89, 1.89, 1.9], "largest_move_of_a_slab_atom_but_H_ang": 0.09, "bader_charge_e": -1.04, "atoms'_Hirshfeld_moments_muB": [0.0, 0.0, 0.0, 0.0, 0.0, 0.0], "moment_of_the_cell_muB": 0.0, "work_function_eV": 4.51, "binding_within_the_cluster_lifted_off_and_frozen_eV": 10.74, "binding_of_that_frozen_cluster_to_the_slab_eV": 12.86, "distance_to_its_periodic_image_ang": 4.9, "atoms_from_its_middle_ang": ["Pd 0.57 -1.20 -0.29", "Pd 0.18 0.70 1.52", "Pd 2.05 1.07 -0.30", "Pd -1.70 0.34 -0.31", "Pd -0.89 -3.55 -0.31", "Pd -0.20 2.63 -0.30"], "nearest_slab_atoms_ang": ["C -1.10 -3.91 -2.25", "C 0.64 -1.38 -2.27", "C -0.24 2.93 -2.27", "C -1.98 0.33 -2.28", "C 2.35 1.20 -2.27", "Ti 0.19 0.77 -2.28", "Ti -1.56 -1.79 -2.29", "Ti 1.09 -3.49 -2.29", "Ti 2.79 -0.95 -2.30", "Ti -2.40 2.49 -2.29", "Ti 1.92 3.36 -2.29", "Ti -0.66 5.01 -2.29", "Ti -4.07 -0.08 -2.31", "Ti -3.24 -4.33 -2.31", "Ti 4.45 1.63 -2.30"]}}, "lone_adatom": {"binding_against_the_free_atom_eV": {"r²SCAN+rVV10": 3.53, "RPBE": 2.55, "PBEsol": 3.59}, "in_r²SCAN+rVV10": {"each_atom's_nearest_in_the_slab_ang": ["C 1.95"], "heights_over_the_clean_slab's_highest_atom_but_H_ang": [1.88], "largest_move_of_a_slab_atom_but_H_ang": 0.07, "bader_charge_e": -0.19, "atoms'_Hirshfeld_moments_muB": [0.0], "moment_of_the_cell_muB": 0.0, "work_function_eV": 4.16}}, "free_atom's_unpaired_electrons": {"r²SCAN+rVV10": 0.0, "RPBE": 0.0, "PBEsol": 0.0}, "bulk_metal_cohesive_energy_eV": {"r²SCAN+rVV10": 4.44, "RPBE": 3.09, "PBEsol": 4.44}, "clean_slab_in_r²SCAN+rVV10": {"work_function_eV": 4.5}, "other_runs": "Those of the lone adatom, the clean slab and the other references are in this pair's record of two atoms, and each smaller cluster's in its own.", "run_times": ["relaxations with a learned potential, and not DFT, 5 runs (110 atoms): 1 to 19 s each on one shared H100.", "search for a cluster's structures on the learned potential PET-MAD-S v1.6.0 (110 atoms): 409 s on 8 vCPUs (AMD EPYC).", "search for a cluster's structures on the learned potential PET-OMat-S v1.0.0 (110 atoms): 488 s on 8 vCPUs (AMD EPYC).", "r²SCAN+rVV10 points of a first look at a cluster, in the DFT code, 10 runs (110 atoms): 10 to 15 s each on one H100.", "r²SCAN+rVV10 points of a first look at a cluster (first steps chosen on PET-MAD-S v1.6.0, corrected to them), in the DFT code, 6 runs (110 atoms): 18 to 36 s each on one H100.", "r²SCAN+rVV10 points of a first look at a cluster (first steps chosen on PET-OMat-S v1.0.0, corrected to them), in the DFT code, 3 runs (110 atoms): 16 to 17 s each on one H100.", "r²SCAN+rVV10 points that relax a cluster (first steps chosen on PET-OMat-S v1.0.0, corrected to them), in the DFT code, 2 runs (110 atoms): 24 to 31 s each on one H100.", "r²SCAN+rVV10 points that relax a cluster, with the search for lower states, in the DFT code, 2 runs (110 atoms): 35 to 38 s each on one H100.", "RPBE points that relax a cluster, with the search for lower states, in the DFT code, 2 runs (110 atoms): 25 to 26 s each on one H100.", "PBEsol points that relax a cluster, with the search for lower states, in the DFT code, 2 runs (110 atoms): 30 to 33 s each on one H100.", "r²SCAN+rVV10 single points of a cluster lifted off its slab, with the search for lower states, in the DFT code, 2 runs (6 atoms): 12 to 20 s each on one H100."]}